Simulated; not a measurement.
{"series": "N replaced by 3 Cl, on a rearranged form of bare β-Si₃N₄(0001)", "what_changes": "the coverage", "about": "These values are gathered from the members' own records, and the series may have further members that aren't given here. A pair of members is compared in the methods that have both. The methods disagree on it if two put it in opposite orders, each by more than any stated margin, and it's otherwise too close to tell if one is within that margin. Signs are counted likewise. A percentage is null where the mean size is within the margin. Agreement between methods doesn't show that they're right.", "quantities": [{"quantity": "the mean energy of N(surface) + 3 HCl(g) → 3 Cl(surface) + NH₃(g), in eV", "methods_and_checks": ["r²SCAN+rVV10, on the lowest structures that a search on learned potentials and DFT's relaxations found. A mean or a change counts from the starting surface. RPBE, rev-vdW-DF2 and HSE06 are single points on the r²SCAN+rVV10 structures and lattice, and of those only rev-vdW-DF2 has dispersion. The cell keeps the untreated lattice, so a modified layer can be strained. Energies have no zero-point, thermal or spin–orbit terms, and none is a barrier. These values haven't been checked against measurements. The starting surface is a rearranged form, which a search with nothing added found below the surface as it was first made."], "members": [{"member": "0.7 per nm², or 1/3 for each (1×1) cell of the unreconstructed face", "note": "Back bonds broken in the cell, besides those of the atoms that were exchanged: 2. Added atoms that lie beneath a neighbour: 0. Atoms other than H, N, O, S and halogens that lie over 1.2 Å from the starting places that they best match: 1 Si (up to 1.5 Å). New bonds among the surface's own atoms: 1 Si–N.", "r²SCAN+rVV10": -6.64, "RPBE": -5.28, "rev-vdW-DF2": -5.92, "HSE06": -6.24}, {"member": "1.3 per nm², or 2/3 for each (1×1) cell of the unreconstructed face", "note": "Back bonds broken in the cell, besides those of the atoms that were exchanged: 5. Added atoms that lie beneath a neighbour: 0. Atoms other than H, N, O, S and halogens that lie over 1.2 Å from the starting places that they best match: 4 Si (up to 1.7 Å). New bonds among the surface's own atoms: 5 Si–N. These changes count from the rearranged start. Of the back bonds of the surface as it was first made it breaks fewer (4), so some may only undo that rearrangement.", "r²SCAN+rVV10": -7.4, "RPBE": -5.96, "rev-vdW-DF2": -6.76, "HSE06": -6.99}, {"member": "2.0 per nm², or 1 for each (1×1) cell of the unreconstructed face", "note": "Back bonds broken in the cell, besides those of the atoms that were exchanged: 6. Added atoms that lie beneath a neighbour: 0. Atoms other than H, N, O, S and halogens that lie over 1.2 Å from the starting places that they best match: 5 Si (up to 1.6 Å). New bonds among the surface's own atoms: 6 Si–N. These changes count from the rearranged start. Of the back bonds of the surface as it was first made it breaks fewer (3), so some may only undo that rearrangement.", "r²SCAN+rVV10": -7.6, "RPBE": -6.18, "rev-vdW-DF2": -6.97, "HSE06": -7.19}, {"member": "2.7 per nm², or 4/3 for each (1×1) cell of the unreconstructed face", "note": "Back bonds broken in the cell, besides those of the atoms that were exchanged: 3. Added atoms that lie beneath a neighbour: 0. Atoms other than H, N, O, S and halogens that lie over 1.2 Å from the starting places that they best match: 7 Si (up to 2.4 Å; 1 lifted by over 1.5 Å, and at most 1.8). New bonds among the surface's own atoms: 2 Si–N. These changes count from the rearranged start. Of the back bonds of the surface as it was first made it breaks fewer (1), so some may only undo that rearrangement.", "r²SCAN+rVV10": -5.39, "RPBE": -4.07, "rev-vdW-DF2": -4.88, "HSE06": -4.95}, {"member": "4.0 per nm², or 2 for each (1×1) cell of the unreconstructed face", "note": "Back bonds broken in the cell, besides those of the atoms that were exchanged: 5. Added atoms that lie beneath a neighbour: 0. Atoms other than H, N, O, S and halogens that lie over 1.2 Å from the starting places that they best match: 6 Si (up to 4.9 Å; 2 lifted by over 1.5 Å, and at most 3.1). New bonds among the surface's own atoms: 8 Si–N. These changes count from the rearranged start. Of the back bonds of the surface as it was first made it breaks fewer (1), so some may only undo that rearrangement.", "r²SCAN+rVV10": -3.8, "RPBE": -2.5, "rev-vdW-DF2": -3.45, "HSE06": -3.31}], "agreement": {"margin": 0.03, "all methods": {"on_each_member's_sign": {"agree": 5, "disagree": 0}, "on_each_pair's_order": {"agree": 10, "disagree": 0}}, "RPBE against r²SCAN+rVV10": {"on_each_member's_sign": {"agree": 5, "disagree": 0}, "on_each_pair's_order": {"agree": 10, "disagree": 0}, "mean_difference": 1.37, "mean_absolute_difference_as_percent_of_the_mean_size": 22.2, "mean_absolute_difference_in_changes_between_members_as_percent_of_their_mean_size": 4.0}, "rev-vdW-DF2 against r²SCAN+rVV10": {"on_each_member's_sign": {"agree": 5, "disagree": 0}, "on_each_pair's_order": {"agree": 10, "disagree": 0}, "mean_difference": 0.57, "mean_absolute_difference_as_percent_of_the_mean_size": 9.2, "mean_absolute_difference_in_changes_between_members_as_percent_of_their_mean_size": 9.1}, "HSE06 against r²SCAN+rVV10": {"on_each_member's_sign": {"agree": 5, "disagree": 0}, "on_each_pair's_order": {"agree": 10, "disagree": 0}, "mean_difference": 0.43, "mean_absolute_difference_as_percent_of_the_mean_size": 7.0, "mean_absolute_difference_in_changes_between_members_as_percent_of_their_mean_size": 2.2}}}, {"quantity": "the rise of the vacuum level over the slab's inside, in eV", "methods_and_checks": ["r²SCAN+rVV10, on the lowest structures that a search on learned potentials and DFT's relaxations found. A mean or a change counts from the starting surface. RPBE, rev-vdW-DF2 and HSE06 are single points on the r²SCAN+rVV10 structures and lattice, and of those only rev-vdW-DF2 has dispersion. The cell keeps the untreated lattice, so a modified layer can be strained. Energies have no zero-point, thermal or spin–orbit terms, and none is a barrier. These values haven't been checked against measurements. The starting surface is a rearranged form, which a search with nothing added found below the surface as it was first made. A rebuilt layer's shift of levels depends on the structure that its search ended in, which all the methods share. In 76 such layers a second search moved it by a mean 22% (0.24 eV) in r²SCAN+rVV10, and by up to 2 eV, with a change of sign. It moved 78 plain overlayers' shifts by a mean 4%, and seven of those by 0.05 to 0.5 eV."], "members": [{"member": "0.7 per nm², or 1/3 for each (1×1) cell of the unreconstructed face", "r²SCAN+rVV10": 0.17, "RPBE": 0.18, "rev-vdW-DF2": 0.15, "HSE06": 0.19}, {"member": "1.3 per nm², or 2/3 for each (1×1) cell of the unreconstructed face", "r²SCAN+rVV10": 0.29, "RPBE": 0.31, "rev-vdW-DF2": 0.25, "HSE06": 0.32}, {"member": "2.0 per nm², or 1 for each (1×1) cell of the unreconstructed face", "r²SCAN+rVV10": 0.36, "RPBE": 0.38, "rev-vdW-DF2": 0.31, "HSE06": 0.4}, {"member": "2.7 per nm², or 4/3 for each (1×1) cell of the unreconstructed face", "r²SCAN+rVV10": 0.12, "RPBE": 0.13, "rev-vdW-DF2": 0.07, "HSE06": 0.15}, {"member": "4.0 per nm², or 2 for each (1×1) cell of the unreconstructed face", "r²SCAN+rVV10": 0.81, "RPBE": 0.8, "rev-vdW-DF2": 0.72, "HSE06": 0.85}], "agreement": {"margin": 0.03, "all methods": {"on_each_member's_sign": {"agree": 5, "disagree": 0}, "on_each_pair's_order": {"agree": 10, "disagree": 0}}, "RPBE against r²SCAN+rVV10": {"on_each_member's_sign": {"agree": 5, "disagree": 0}, "on_each_pair's_order": {"agree": 10, "disagree": 0}, "mean_difference": 0.01, "mean_absolute_difference_as_percent_of_the_mean_size": 4.0, "mean_absolute_difference_in_changes_between_members_as_percent_of_their_mean_size": 4.5}, "rev-vdW-DF2 against r²SCAN+rVV10": {"on_each_member's_sign": {"agree": 5, "disagree": 0}, "on_each_pair's_order": {"agree": 10, "disagree": 0}, "mean_difference": -0.05, "mean_absolute_difference_as_percent_of_the_mean_size": 14.3, "mean_absolute_difference_in_changes_between_members_as_percent_of_their_mean_size": 9.6}, "HSE06 against r²SCAN+rVV10": {"on_each_member's_sign": {"agree": 5, "disagree": 0}, "on_each_pair's_order": {"agree": 10, "disagree": 0}, "mean_difference": 0.032, "mean_absolute_difference_as_percent_of_the_mean_size": 9.1, "mean_absolute_difference_in_changes_between_members_as_percent_of_their_mean_size": 3.2}}}, {"quantity": "the mean energy of N(surface) + 3 HCl(g) → 3 Cl(surface) + NH₃(g), with the RPA, in eV", "methods_and_checks": ["r²SCAN+rVV10, as for the other mean energy. The RPA is exact exchange and the random-phase approximation's correlation on PBEsol's orbitals, in the DFT code, as single points without spin on the r²SCAN+rVV10 structures, and rSE adds renormalised single excitations. The slabs have one shifted k-point, or 2×2 where that needed a large correction, and 10 Å or more of vacuum, and the response a cutoff of 200 eV, with the DFT code's own corrections for the mesh and that cutoff. A 2×2 mesh moved three such energies by at most 2%, and six with large corrections by 1 to 22% (about 0.02 eV at most). 400 eV moved three on Si(100) by about 1%. These values haven't been checked against measurements."], "members": [{"member": "0.7 per nm², or 1/3 for each (1×1) cell of the unreconstructed face", "r²SCAN+rVV10": -6.64, "RPA": -6.33, "RPA+rSE": -6.12}, {"member": "1.3 per nm², or 2/3 for each (1×1) cell of the unreconstructed face", "r²SCAN+rVV10": -7.4, "RPA": -7.07, "RPA+rSE": -6.95}, {"member": "2.0 per nm², or 1 for each (1×1) cell of the unreconstructed face", "r²SCAN+rVV10": -7.6, "RPA": -7.27, "RPA+rSE": -7.14}, {"member": "2.7 per nm², or 4/3 for each (1×1) cell of the unreconstructed face", "r²SCAN+rVV10": -5.39, "RPA": -5.07, "RPA+rSE": -5.04}, {"member": "4.0 per nm², or 2 for each (1×1) cell of the unreconstructed face", "r²SCAN+rVV10": -3.8, "RPA": -3.5, "RPA+rSE": -3.61}], "agreement": {"margin": 0.03, "all methods": {"on_each_member's_sign": {"agree": 5, "disagree": 0}, "on_each_pair's_order": {"agree": 10, "disagree": 0}}, "RPA against r²SCAN+rVV10": {"on_each_member's_sign": {"agree": 5, "disagree": 0}, "on_each_pair's_order": {"agree": 10, "disagree": 0}, "mean_difference": 0.318, "mean_absolute_difference_as_percent_of_the_mean_size": 5.2, "mean_absolute_difference_in_changes_between_members_as_percent_of_their_mean_size": 0.8}, "RPA+rSE against r²SCAN+rVV10": {"on_each_member's_sign": {"agree": 5, "disagree": 0}, "on_each_pair's_order": {"agree": 10, "disagree": 0}, "mean_difference": 0.394, "mean_absolute_difference_as_percent_of_the_mean_size": 6.4, "mean_absolute_difference_in_changes_between_members_as_percent_of_their_mean_size": 8.0}}}, {"quantity": "the energy to take off SiCl₄(g), in eV", "methods_and_checks": ["r²SCAN+rVV10. Each value is one local removal from the lowest structure that a search found, with ligands from within 5 Å. What stays behind was only relaxed, so a value is an upper bound, and can jump by several eV between members with the atom that was within reach and how well its hole heals. All the methods share those structures, so their agreement doesn't make such a jump a trend in etching. None has been checked against a measurement. RPBE, rev-vdW-DF2 and HSE06 are single points on the r²SCAN+rVV10 structures and lattice, and of those only rev-vdW-DF2 has dispersion. The cell keeps the untreated lattice, so a modified layer can be strained. Energies have no zero-point, thermal or spin–orbit terms, and none is a barrier."], "members": [{"member": "1.3 per nm², or 2/3 for each (1×1) cell of the unreconstructed face", "note": "Bonds cut: 3 Si–N and 3 Si–Cl. It had 1 of its 4 ligands, and took 3 from other atoms.", "r²SCAN+rVV10": 10.06, "RPBE": 7.8, "rev-vdW-DF2": 9.38, "HSE06": 9.44}, {"member": "2.0 per nm², or 1 for each (1×1) cell of the unreconstructed face", "note": "Bonds cut: 3 Si–N and 3 Si–Cl. It had 1 of its 4 ligands, and took 3 from other atoms.", "r²SCAN+rVV10": 9.54, "RPBE": 7.25, "rev-vdW-DF2": 8.91, "HSE06": 8.79}, {"member": "2.7 per nm², or 4/3 for each (1×1) cell of the unreconstructed face", "note": "Bonds cut: 1 Si–N and 1 Si–Cl. It had 3 of its 4 ligands, and took 1 from other atoms.", "r²SCAN+rVV10": 3.63, "RPBE": 1.59, "rev-vdW-DF2": 3.3, "HSE06": 2.74}, {"member": "4.0 per nm², or 2 for each (1×1) cell of the unreconstructed face", "note": "Bonds cut: 1 Si–N and 1 Si–Cl. It had 3 of its 4 ligands, and took 1 from other atoms.", "r²SCAN+rVV10": 2.75, "RPBE": 0.97, "rev-vdW-DF2": 2.53, "HSE06": 1.98}], "agreement": {"margin": 0.03, "all methods": {"on_each_member's_sign": {"agree": 4, "disagree": 0}, "on_each_pair's_order": {"agree": 6, "disagree": 0}}, "RPBE against r²SCAN+rVV10": {"on_each_member's_sign": {"agree": 4, "disagree": 0}, "on_each_pair's_order": {"agree": 6, "disagree": 0}, "mean_difference": -2.09, "mean_absolute_difference_as_percent_of_the_mean_size": 32.2, "mean_absolute_difference_in_changes_between_members_as_percent_of_their_mean_size": 6.3}, "rev-vdW-DF2 against r²SCAN+rVV10": {"on_each_member's_sign": {"agree": 4, "disagree": 0}, "on_each_pair's_order": {"agree": 6, "disagree": 0}, "mean_difference": -0.465, "mean_absolute_difference_as_percent_of_the_mean_size": 7.2, "mean_absolute_difference_in_changes_between_members_as_percent_of_their_mean_size": 6.0}, "HSE06 against r²SCAN+rVV10": {"on_each_member's_sign": {"agree": 4, "disagree": 0}, "on_each_pair's_order": {"agree": 6, "disagree": 0}, "mean_difference": -0.758, "mean_absolute_difference_as_percent_of_the_mean_size": 11.7, "mean_absolute_difference_in_changes_between_members_as_percent_of_their_mean_size": 3.0}}}]}